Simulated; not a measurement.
{"formula": "ScCmO4", "space_group": "P4/mmm", "property": "plasma frequency and Fermi velocity", "method": {"name": "r²SCAN", "program": "The DFT code and BoltzTraP2 26.3.1", "known_error": "In our tests on 28 metals, its plasma frequencies missed the measured ones by 13% in the median and were mostly too high, most of all in the magnets Fe and FeSn, at 1.7 and 2.6 times the measured."}, "notes": ["BoltzTraP2 interpolated the bands from 4446 irreducible k-points. The sums over the Fermi surface are at 300 K, without spin–orbit coupling. The plasma frequency is Drude's, unscreened. All electrons are taken to have one mean free path λ, which isn't calculated. Correlations that make electrons heavier are left out.", "In reality an actinide's 5f bands are much changed by spin–orbit coupling and by correlation, which are left out, so these figures are only a rough guide wherever those bands reach the Fermi level.", "These are the figures of the magnetic order that is given, and can change much with that order.", "The remaining notes are on the crystal's structure and ground state.", "Nearly all the compounds of Cm from which the hull is built are copies of like elements' compounds, so a missing competing phase is likelier than usual.", "A partly filled 5f shell has several states in r²SCAN, and a calculation can end in one that is up to 0.1 eV per atom above the lowest, with another gap and another ranking of the magnetic orders.", "The ground state's moments on curium are the spins alone, without the orbital moments that spin–orbit coupling brings. The real moments on curium, and their order, may be quite different, or they may vanish.", "r²SCAN can choose the wrong magnetic order in a metal."], "caution": "The crystal's structure or ground state is in some doubt; see the notes after the results.", "values": {"plasma_frequency_eV": 2.75, "rms_fermi_velocity_1e5_m_per_s": 3.31, "resistivity_times_mean_free_path_1e-16_ohm_m2": 22.9, "lowest_plasma_frequency_eV": 2.62, "highest_plasma_frequency_eV": 3.01, "resistivity_times_mean_free_path_along_best_axis_1e-16_ohm_m2": 19.2, "resistivity_times_mean_free_path_along_worst_axis_1e-16_ohm_m2": 25.2, "spin_polarisation_of_current_percent": 100}, "structure": {"cell": {"a": 3.683, "c": 5.168}, "sites": [["Sc", "1a", 0, 0, 0], ["Cm", "1d", 0.5, 0.5, 0.5], ["O", "4i", 0, 0.5, 0.2439]], "relaxed_in": "r²SCAN", "starting_structure": "a guess, made by putting other elements into a structure that a learned potential had relaxed, and scaling its cell"}, "ground_state": {"method": "r²SCAN", "program": "dft", "energy_above_hull_meV_per_atom": 163, "magnetic_order": "ferromagnetic"}, "notes_on_the_results": {"notes": ["The plasma frequency is 2.62 eV in the ab plane and 3.01 along c, with a root mean square of 2.75.", "The resistivity times λ is 25.2 × 10⁻¹⁶ Ω m² in the ab plane and 19.2 along c, with a harmonic mean of 22.9.", "The mean plasma frequency is 2.75 eV for the majority spin and 0.00 eV for the minority spin, which add in squares. In these sums the two spins have 0.31 and 0.00 states per eV and atom. With one relaxation time, the current's spin polarisation is 100%, in favour of the majority spin.", "The remaining notes are on the crystal's structure and ground state.", "r²SCAN puts the filled 5f levels of curium too high and the empty ones too low, which can close a gap, and then makes its magnetic order unreliable. Such salts are usually insulators, so the real crystal may well have a gap."]}, "run_times": {"this_property": ["r²SCAN single point with band energies, 14 runs (6 atoms, 1,568 k-points, spin-polarised): from 9 s (bands at 275 k-points) to 55 s (bands at 889 k-points) on 16 vCPUs, summing to 6.5 min.", "BoltzTraP2, band interpolation and Boltzmann transport, 4 runs (6 atoms, 5 bands): from 6 s (275 irreducible k-points) to 21 s (1,710 irreducible k-points) on 4 vCPUs (Intel Xeon), summing to 44 s.", "BoltzTraP2, band interpolation and Boltzmann transport (6 atoms, 5 bands, 4,446 irreducible k-points): 1.7 min on 32 vCPUs (Intel Xeon).", "Together these used 2.7 vCPU-hours."]}}